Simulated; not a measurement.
{"formula": "Ni5In3Sn2", "space_group": "Cmcm", "property": "orbital make-up of the electronic states", "method": {"name": "r²SCAN, with Löwdin's projections of the states", "program": "our DFT code", "known_error": "In our tests on 61 crystals, our DFT code and VASP agreed within 0.05 eV on a centre and 1 point on a share nine times in ten, but another choice of orbitals often changes a share by 10 to 60% of itself, and typically moves a centre by 0.1 eV, or by 0.3 for an early metal's d and 0.7 for a metal's p."}, "notes": ["Our DFT code projects the states on free atoms' orbitals, made orthogonal by Löwdin's method, and our own script averages over energy, so counts and shares are approximate.", "A shell's centre is the mean energy of the middle 80% of its filled states, over all its element's atoms, and its marks are the means around their 10% and 90% points. Its count includes its share of the bonds, so a formally empty shell has one too.", "Energies are from the Fermi level, and states are counted down to −12 eV, or −17 for In 5s, In 5p, Sn 5s and Sn 5p. A shell may have gaps between its marks, so its centre is a mean and needn't be a level. Weight in a distant band can pull a mark far out, and the centre too.", "Densities of states are of both spins, and are converged to about 5%, except beside narrow peaks and in dips. Those at the Fermi level are averaged over about 0.1 eV, so beside a steep edge they take in its tail.", "The rest of the states lies in shells that aren't named, such as most elements' outer s, or in no orbital, as between the atoms. Most metals' empty p shells aren't projected on, so their neighbours' counts and shares take in part of that weight.", "These states are calculated without spin–orbit coupling, which would split In 5p and Sn 5p."], "structure": {"cell": {"a": 4.2, "b": 12.696, "c": 11.949}, "sites": [["Ni", "4c", 0, 0.3381, 0.25], ["Ni", "8f", 0, 0.1564, 0.1372], ["Ni", "8f", 0, 0.4781, 0.6375], ["In", "4a", 0, 0, 0], ["In", "8f", 0, 0.3322, 0.0256], ["Sn", "4c", 0, 0.7086, 0.25], ["Sn", "4c", 0, 0.9642, 0.25]], "relaxed_in": "r²SCAN", "starting_structure": "a guess, made by putting other elements into another crystal's structure, and relaxing or resizing it with learned potentials"}, "values": {"filled_shells": {"Ni 3d": {"electrons_per_atom": 8.9, "centre_eV": -1.86, "lower_mark_eV": -3.3, "upper_mark_eV": -0.8}, "In 5s": {"electrons_per_atom": 1.1, "centre_eV": -6.27, "lower_mark_eV": -9.6, "upper_mark_eV": -2.7}, "In 5p": {"electrons_per_atom": 2.2, "centre_eV": -4.01, "lower_mark_eV": -8.7, "upper_mark_eV": -1.1}, "Sn 5s": {"electrons_per_atom": 1.4, "centre_eV": -8.05, "lower_mark_eV": -10.5, "upper_mark_eV": -3.6}, "Sn 5p": {"electrons_per_atom": 2.9, "centre_eV": -3.87, "lower_mark_eV": -7.3, "upper_mark_eV": -1.1}}, "states_at_the_fermi_level_per_eV_per_atom": 0.4, "mean_states_per_eV_per_atom_in_ranges_from_the_fermi_level": {"−1.5 to 0 eV": 1.28, "−0.3 to 0 eV": 0.48, "0 to 0.3 eV": 0.34, "0 to 1.5 eV": 0.32}, "shares_at_the_fermi_level_percent": {"Ni 3d": 62, "In 5p": 16, "Sn 5p": 12, "In 5s": 3, "Sn 5s": 2, "the rest": 6}, "states_at_the_fermi_level_per_eV_per_atom_of_its_element": {"Ni 3d": 0.49, "In 5s": 0.041, "In 5p": 0.21, "Sn 5s": 0.039, "Sn 5p": 0.24}}, "ground_state": {"method": "r²SCAN", "program": "our DFT code", "energy_above_hull_meV_per_atom": 39, "magnetic_order": "none"}, "notes_on_the_results": {"notes": ["Within 1.5 eV of the Fermi level the density of states, per eV and atom and averaged over about 0.1 eV, is highest (2.86) at −1.20 eV. It stays above half of that from −2.68 to −0.98 eV, which reaches beyond those 1.5 eV. Within 1.5 eV of the Fermi level it is lowest (0.29) at +0.85 eV."]}, "run_times": {"this_property": ["Our DFT code, r²SCAN single point with density of states (20 atoms, 243 k-points, 1,734-point k-mesh for the density of states): 2.6 min on 16 vCPUs (Intel Xeon)."]}}